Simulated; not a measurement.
{"series": "On the (10-14) face of a dichloride of the CdCl₂ type, a metal atom takes 1 PEt₃", "what_changes": "the compound", "about": "These values are gathered from the members' own records, and the series may have further members that aren't given here. A pair of members is compared in the methods that have both. The methods disagree on it if two put it in opposite orders, each by more than any stated margin, and it's otherwise too close to tell if one is within that margin. Signs are counted likewise. A percentage is null where the mean size is within the margin. Agreement between methods doesn't show that they're right.", "quantities": [{"quantity": "the energy to take up the last ligand, in eV", "methods_and_checks": ["A model of a step in thermal atomic layer etching. Materials and reagents are varied systematically, so this pair needn't be a known or workable etch. Each value is the energy of its equation's right side less the left, so a large positive one is a very unfavourable step. What isn't in square brackets is a gas. Each gas is the one written molecule, though some would condense or form dimers, as those of Al and Ga do strongly. Plane-wave PAW DFT, with no zero-point terms. Learned potentials proposed the structures, r²SCAN+rVV10 converged them, and any other method is a single point on those. RPBE has no dispersion term, so can put a state that dispersion binds, as it does a large adsorbed molecule, far too high. This sort of step hasn't been checked against measurements on surfaces. With two or more ligands on the atom, one search alone can miss a far lower form. "], "members": [{"member": "CoCl₂", "note": "[surface] + PEt₃ → [Co with 1 PEt₃]. In r²SCAN+rVV10 another spin of the surface lies within 0.3 eV, which the other methods didn't calculate and may prefer. PEt₃ is triethylphosphine. HSE06-D3(BJ) and rev-vdW-DF2 are less sure here.", "r²SCAN+rVV10": -1.64, "HSE06-D3(BJ)": -1.63, "rev-vdW-DF2": -1.59, "RPBE": -0.48}, {"member": "MgCl₂", "note": "[surface] + PEt₃ → [Mg with 1 PEt₃]. PEt₃ is triethylphosphine.", "r²SCAN+rVV10": -1.29, "HSE06-D3(BJ)": -1.42, "rev-vdW-DF2": -1.18, "RPBE": -0.33, "ωB97M-V": -1.34}, {"member": "MnCl₂", "note": "[surface] + PEt₃ → [Mn with 1 PEt₃]. PEt₃ is triethylphosphine.", "r²SCAN+rVV10": -1.45, "HSE06-D3(BJ)": -1.54, "rev-vdW-DF2": -1.34, "RPBE": -0.41, "ωB97M-V": -1.48}, {"member": "NiCl₂", "note": "[surface] + PEt₃ → [Ni with 1 PEt₃]. PEt₃ is triethylphosphine. rev-vdW-DF2 is less sure here. Its own record lists a doubt.", "r²SCAN+rVV10": -1.84, "HSE06-D3(BJ)": -1.8, "rev-vdW-DF2": -1.78, "RPBE": -0.65}], "agreement": {"margin": 0.03, "all methods but RPBE": {"on_each_member's_sign": {"agree": 4, "disagree": 0}, "on_each_pair's_order": {"agree": 6, "disagree": 0}}, "all methods": {"on_each_member's_sign": {"agree": 4, "disagree": 0}, "on_each_pair's_order": {"agree": 6, "disagree": 0}}, "HSE06-D3(BJ) against r²SCAN+rVV10": {"on_each_member's_sign": {"agree": 4, "disagree": 0}, "on_each_pair's_order": {"agree": 6, "disagree": 0}, "mean_difference": -0.0425, "mean_absolute_difference_as_percent_of_the_mean_size": 4.3, "mean_absolute_difference_in_changes_between_members_as_percent_of_their_mean_size": 33.2}, "rev-vdW-DF2 against r²SCAN+rVV10": {"on_each_member's_sign": {"agree": 4, "disagree": 0}, "on_each_pair's_order": {"agree": 6, "disagree": 0}, "mean_difference": 0.0825, "mean_absolute_difference_as_percent_of_the_mean_size": 5.3, "mean_absolute_difference_in_changes_between_members_as_percent_of_their_mean_size": 12.5}, "ωB97M-V against r²SCAN+rVV10": {"on_each_member's_sign": {"agree": 2, "disagree": 0}, "on_each_pair's_order": {"agree": 1, "disagree": 0}, "mean_difference": -0.04, "mean_absolute_difference_as_percent_of_the_mean_size": 2.9, "mean_absolute_difference_in_changes_between_members_as_percent_of_their_mean_size": 12.5}, "RPBE against r²SCAN+rVV10": {"on_each_member's_sign": {"agree": 4, "disagree": 0}, "on_each_pair's_order": {"agree": 6, "disagree": 0}, "mean_difference": 1.09, "mean_absolute_difference_as_percent_of_the_mean_size": 69.9, "mean_absolute_difference_in_changes_between_members_as_percent_of_their_mean_size": 44.0}}}, {"quantity": "the energy for the atom to leave with its ligands, in eV", "methods_and_checks": ["A model of a step in thermal atomic layer etching. Materials and reagents are varied systematically, so this pair needn't be a known or workable etch. Each value is the energy of its equation's right side less the left, so a large positive one is a very unfavourable step. What isn't in square brackets is a gas. Each gas is the one written molecule, though some would condense or form dimers, as those of Al and Ga do strongly. Plane-wave PAW DFT, with no zero-point terms. Learned potentials proposed the structures, r²SCAN+rVV10 converged them, and any other method is a single point on those. RPBE has no dispersion term, so can put a state that dispersion binds, as it does a large adsorbed molecule, far too high. This sort of step hasn't been checked against measurements on surfaces. With two or more ligands on the atom, one search alone can miss a far lower form. "], "members": [{"member": "CoCl₂", "note": "[Co with 1 PEt₃] → [vacancy] + CoCl₂(PEt₃). In r²SCAN+rVV10 another spin of the surface lies within 0.3 eV, which the other methods didn't calculate and may prefer. In r²SCAN+rVV10 another spin of CoCl₂(PEt₃) lies within 0.3 eV, which the other methods didn't calculate and may prefer. HSE06-D3(BJ) and rev-vdW-DF2 are less sure here.", "r²SCAN+rVV10": 2.82, "HSE06-D3(BJ)": 3.08, "rev-vdW-DF2": 2.15, "RPBE": 0.18}, {"member": "MgCl₂", "note": "[Mg with 1 PEt₃] → [vacancy] + MgCl₂(PEt₃).", "r²SCAN+rVV10": 3.38, "HSE06-D3(BJ)": 3.55, "rev-vdW-DF2": 3.08, "RPBE": 1.37, "ωB97M-V": 3.52}, {"member": "MnCl₂", "note": "[Mn with 1 PEt₃] → [vacancy] + MnCl₂(PEt₃).", "r²SCAN+rVV10": 2.99, "HSE06-D3(BJ)": 3.24, "rev-vdW-DF2": 2.49, "RPBE": 0.61, "ωB97M-V": 3.31}, {"member": "NiCl₂", "note": "[Ni with 1 PEt₃] → [vacancy] + NiCl₂(PEt₃). In r²SCAN+rVV10 another spin of NiCl₂(PEt₃) lies within 0.3 eV, which the other methods didn't calculate and may prefer. The Ni ion's spin changes, on which methods differ much. rev-vdW-DF2 is less sure here. Its own record lists a doubt.", "r²SCAN+rVV10": 3.43, "HSE06-D3(BJ)": 3.57, "rev-vdW-DF2": 2.48, "RPBE": 0.64}], "agreement": {"margin": 0.03, "all methods but RPBE": {"on_each_member's_sign": {"agree": 4, "disagree": 0}, "on_each_pair's_order": {"agree": 4, "disagree": 1, "too_close_to_tell": 1}}, "all methods": {"on_each_member's_sign": {"agree": 4, "disagree": 0}, "on_each_pair's_order": {"agree": 4, "disagree": 1, "too_close_to_tell": 1}}, "HSE06-D3(BJ) against r²SCAN+rVV10": {"on_each_member's_sign": {"agree": 4, "disagree": 0}, "on_each_pair's_order": {"agree": 5, "disagree": 0, "too_close_to_tell": 1}, "mean_difference": 0.205, "mean_absolute_difference_as_percent_of_the_mean_size": 6.5, "mean_absolute_difference_in_changes_between_members_as_percent_of_their_mean_size": 19.8}, "rev-vdW-DF2 against r²SCAN+rVV10": {"on_each_member's_sign": {"agree": 4, "disagree": 0}, "on_each_pair's_order": {"agree": 4, "disagree": 1, "too_close_to_tell": 1}, "mean_difference": -0.605, "mean_absolute_difference_as_percent_of_the_mean_size": 19.2, "mean_absolute_difference_in_changes_between_members_as_percent_of_their_mean_size": 95.5}, "ωB97M-V against r²SCAN+rVV10": {"on_each_member's_sign": {"agree": 2, "disagree": 0}, "on_each_pair's_order": {"agree": 1, "disagree": 0}, "mean_difference": 0.23, "mean_absolute_difference_as_percent_of_the_mean_size": 7.2, "mean_absolute_difference_in_changes_between_members_as_percent_of_their_mean_size": 46.2}, "RPBE against r²SCAN+rVV10": {"on_each_member's_sign": {"agree": 4, "disagree": 0}, "on_each_pair's_order": {"agree": 4, "disagree": 1, "too_close_to_tell": 1}, "mean_difference": -2.46, "mean_absolute_difference_as_percent_of_the_mean_size": 77.8, "mean_absolute_difference_in_changes_between_members_as_percent_of_their_mean_size": 117.1}}}, {"quantity": "the energy of the whole removal from this site, in eV", "methods_and_checks": ["A model of a step in thermal atomic layer etching. Materials and reagents are varied systematically, so this pair needn't be a known or workable etch. Each value is the energy of its equation's right side less the left, so a large positive one is a very unfavourable step. What isn't in square brackets is a gas. Each gas is the one written molecule, though some would condense or form dimers, as those of Al and Ga do strongly. Plane-wave PAW DFT, with no zero-point terms. Learned potentials proposed the structures, r²SCAN+rVV10 converged them, and any other method is a single point on those. RPBE has no dispersion term, so can put a state that dispersion binds, as it does a large adsorbed molecule, far too high. This sort of step hasn't been checked against measurements on surfaces. With two or more ligands on the atom, one search alone can miss a far lower form. "], "members": [{"member": "CoCl₂", "note": "[surface] + PEt₃ → [vacancy] + CoCl₂(PEt₃). In r²SCAN+rVV10 another spin of CoCl₂(PEt₃) lies within 0.3 eV, which the other methods didn't calculate and may prefer. HSE06-D3(BJ) and rev-vdW-DF2 are less sure here.", "r²SCAN+rVV10": 1.18, "HSE06-D3(BJ)": 1.45, "rev-vdW-DF2": 0.56, "RPBE": -0.31, "ωB97M-V": 1.67}, {"member": "MgCl₂", "note": "[surface] + PEt₃ → [vacancy] + MgCl₂(PEt₃).", "r²SCAN+rVV10": 2.09, "HSE06-D3(BJ)": 2.13, "rev-vdW-DF2": 1.9, "RPBE": 1.04, "ωB97M-V": 2.18}, {"member": "MnCl₂", "note": "[surface] + PEt₃ → [vacancy] + MnCl₂(PEt₃).", "r²SCAN+rVV10": 1.54, "HSE06-D3(BJ)": 1.7, "rev-vdW-DF2": 1.14, "RPBE": 0.2, "ωB97M-V": 1.84}, {"member": "NiCl₂", "note": "[surface] + PEt₃ → [vacancy] + NiCl₂(PEt₃). In r²SCAN+rVV10 another spin of NiCl₂(PEt₃) lies within 0.3 eV, which the other methods didn't calculate and may prefer. The Ni ion's spin changes, on which methods differ much. rev-vdW-DF2 is less sure here. Its own record lists a doubt.", "r²SCAN+rVV10": 1.58, "HSE06-D3(BJ)": 1.77, "rev-vdW-DF2": 0.7, "RPBE": -0.01, "ωB97M-V": 2.02}], "agreement": {"margin": 0.03, "all methods but RPBE": {"on_each_member's_sign": {"agree": 4, "disagree": 0}, "on_each_pair's_order": {"agree": 5, "disagree": 1}}, "all methods": {"on_each_member's_sign": {"agree": 2, "disagree": 1, "too_close_to_tell": 1}, "on_each_pair's_order": {"agree": 5, "disagree": 1}}, "HSE06-D3(BJ) against r²SCAN+rVV10": {"on_each_member's_sign": {"agree": 4, "disagree": 0}, "on_each_pair's_order": {"agree": 6, "disagree": 0}, "mean_difference": 0.165, "mean_absolute_difference_as_percent_of_the_mean_size": 10.3, "mean_absolute_difference_in_changes_between_members_as_percent_of_their_mean_size": 26.0}, "rev-vdW-DF2 against r²SCAN+rVV10": {"on_each_member's_sign": {"agree": 4, "disagree": 0}, "on_each_pair's_order": {"agree": 5, "disagree": 1}, "mean_difference": -0.522, "mean_absolute_difference_as_percent_of_the_mean_size": 32.7, "mean_absolute_difference_in_changes_between_members_as_percent_of_their_mean_size": 82.7}, "ωB97M-V against r²SCAN+rVV10": {"on_each_member's_sign": {"agree": 4, "disagree": 0}, "on_each_pair's_order": {"agree": 6, "disagree": 0}, "mean_difference": 0.33, "mean_absolute_difference_as_percent_of_the_mean_size": 20.7, "mean_absolute_difference_in_changes_between_members_as_percent_of_their_mean_size": 48.4}, "RPBE against r²SCAN+rVV10": {"on_each_member's_sign": {"agree": 2, "disagree": 1, "too_close_to_tell": 1}, "on_each_pair's_order": {"agree": 5, "disagree": 1}, "mean_difference": -1.37, "mean_absolute_difference_as_percent_of_the_mean_size": 85.6, "mean_absolute_difference_in_changes_between_members_as_percent_of_their_mean_size": 63.9}}}, {"quantity": "the energy of the whole removal from the bulk crystal, in eV", "methods_and_checks": ["A model of a step in thermal atomic layer etching. Materials and reagents are varied systematically, so this pair needn't be a known or workable etch. Each value is the energy of its equation's right side less the left, so a large positive one is a very unfavourable step. What isn't in square brackets is a gas. Each gas is the one written molecule, though some would condense or form dimers, as those of Al and Ga do strongly. Plane-wave PAW DFT, with no zero-point terms. Learned potentials proposed the structures, r²SCAN+rVV10 converged them, and any other method is a single point on those. RPBE has no dispersion term, so can put a state that dispersion binds, as it does a large adsorbed molecule, far too high. This sort of step hasn't been checked against measurements on surfaces. With two or more ligands on the atom, one search alone can miss a far lower form. "], "members": [{"member": "CoCl₂", "note": "[Co's share of the crystal] + PEt₃ → CoCl₂(PEt₃). In r²SCAN+rVV10 another spin of CoCl₂(PEt₃) lies within 0.3 eV, which the other methods didn't calculate and may prefer.", "r²SCAN+rVV10": 0.63, "HSE06-D3(BJ)": 0.78, "rev-vdW-DF2": 0.33, "RPBE": -0.42, "ωB97M-V": 0.94}, {"member": "MgCl₂", "note": "[Mg's share of the crystal] + PEt₃ → MgCl₂(PEt₃).", "r²SCAN+rVV10": 1.41, "HSE06-D3(BJ)": 1.43, "rev-vdW-DF2": 1.25, "RPBE": 0.58, "ωB97M-V": 1.49}, {"member": "MnCl₂", "note": "[Mn's share of the crystal] + PEt₃ → MnCl₂(PEt₃).", "r²SCAN+rVV10": 1.02, "HSE06-D3(BJ)": 1.1, "rev-vdW-DF2": 0.73, "RPBE": -0.01, "ωB97M-V": 1.22}, {"member": "NiCl₂", "note": "[Ni's share of the crystal] + PEt₃ → NiCl₂(PEt₃). In r²SCAN+rVV10 another spin of NiCl₂(PEt₃) lies within 0.3 eV, which the other methods didn't calculate and may prefer. The Ni ion's spin changes, on which methods differ much. Its own record lists a doubt.", "r²SCAN+rVV10": 0.77, "HSE06-D3(BJ)": 1.02, "rev-vdW-DF2": -0.02, "RPBE": -0.52, "ωB97M-V": 1.17}], "agreement": {"margin": 0.03, "all methods but RPBE": {"on_each_member's_sign": {"agree": 3, "disagree": 0, "too_close_to_tell": 1}, "on_each_pair's_order": {"agree": 5, "disagree": 1}}, "all methods": {"on_each_member's_sign": {"agree": 1, "disagree": 2, "too_close_to_tell": 1}, "on_each_pair's_order": {"agree": 5, "disagree": 1}}, "HSE06-D3(BJ) against r²SCAN+rVV10": {"on_each_member's_sign": {"agree": 4, "disagree": 0}, "on_each_pair's_order": {"agree": 6, "disagree": 0}, "mean_difference": 0.125, "mean_absolute_difference_as_percent_of_the_mean_size": 13.1, "mean_absolute_difference_in_changes_between_members_as_percent_of_their_mean_size": 29.3}, "rev-vdW-DF2 against r²SCAN+rVV10": {"on_each_member's_sign": {"agree": 3, "disagree": 0, "too_close_to_tell": 1}, "on_each_pair's_order": {"agree": 5, "disagree": 1}, "mean_difference": -0.385, "mean_absolute_difference_as_percent_of_the_mean_size": 40.2, "mean_absolute_difference_in_changes_between_members_as_percent_of_their_mean_size": 73.4}, "ωB97M-V against r²SCAN+rVV10": {"on_each_member's_sign": {"agree": 4, "disagree": 0}, "on_each_pair's_order": {"agree": 6, "disagree": 0}, "mean_difference": 0.247, "mean_absolute_difference_as_percent_of_the_mean_size": 25.8, "mean_absolute_difference_in_changes_between_members_as_percent_of_their_mean_size": 41.3}, "RPBE against r²SCAN+rVV10": {"on_each_member's_sign": {"agree": 1, "disagree": 2, "too_close_to_tell": 1}, "on_each_pair's_order": {"agree": 5, "disagree": 1}, "mean_difference": -1.05, "mean_absolute_difference_as_percent_of_the_mean_size": 109.7, "mean_absolute_difference_in_changes_between_members_as_percent_of_their_mean_size": 54.1}}}]}